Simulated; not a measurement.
{"property": "binding of a point defect to a dislocation", "host": "Nb", "host_structure": "bcc", "dislocation": "1/2⟨111⟩ 71° mixed dislocation", "burgers_vector": "1/2⟨111⟩, 2.83 Å long", "line": "⟨111⟩", "glide_plane": "{110}", "defect": "Co in place of Nb", "series": ["Substitutes for Nb, and its vacancy, at the 1/2⟨111⟩ 71° mixed dislocation in Nb, by defect", "Co in place of Nb at the dislocations of Nb, by dislocation", "Substitutional Co at the 1/2⟨111⟩ 71° mixed dislocation in bcc elements, by host"], "definition": "The defect's energy in the perfect crystal less that at its best place found at the core, each over the same cell without it, so that a positive value means attraction. The defect is defined by the atoms added and removed, and may take any shape.", "cell": "A periodic cell of 414 atoms, 8.5 Å long along the line, has two straight dislocations of opposite sign. Each lies 19 Å from the nearest other, and the cell was strained to cancel its mean normal stresses across the line, which leaves shear stresses of up to 0.2 GPa. One dislocation takes the defect.", "method": "Plane-wave PAW DFT in our DFT code, at 0 K, with no vibrations or spin–orbit coupling. Every run has a cutoff of 330 eV (the middle of its fade, and below the program's default for many elements) and Gaussian smearing of 0.25 eV. PBEsol relaxed the structures, at its own lattice. The values in r²SCAN and RPBE are single points on those, scaled to each one's own volume. Each supercell's energy follows our DFT code's search for lower electronic states, magnetic ones included. The reference is a perfect supercell of 216 atoms with the same length along the line. Forces are under 0.02 eV/Å, with the atoms over 11 Å across the line from the defect held, on a 1×1×2 k-mesh that is shifted by a quarter step. Half-shifted meshes of 2×2×7 and 3×3×7 in the two cells, run from the same moments with no new search, change PBEsol's binding by +0.06 eV, which is added to each method's value. They also decide between places within 0.08 eV.", "search": "At the core the learned potential PET-OMat made 32 relaxations, from unlike sites and from random leaps. DFT relaxed 3 structures: the lowest of those and some sites picked for their strain or bonding. The perfect crystal was searched likewise, with 1 in DFT.", "known_errors": "This kind of calculation narrowly missed its check against measurements. r²SCAN gave 9 of 13 bindings within a factor of 1.5 (median error 18%), while H in Al, N in Fe, O in Ta and Ag in Al were 36 to 70% too weak. Differences between like cases had 13 of 16 signs right, but a median error of 53%, where 50% was allowed. That covers only the hosts Al, Fe, Ni, Cu, Ag, Ta and W. In a test with embedded-atom potentials, this cell bound a vacancy 14% more strongly in W and 15% more strongly in Fe than a cell over twice as wide. In 5 DFT repeats, a line at least half as long again changed the binding by 0.015 eV (3%) on average. In 11 random cases, a search twice as wide and from another seed changed none by over 0.03 eV (3%). On nine bindings in Al, Cu, Mo and W, eight of them in smaller cells, r²SCAN in VASP differed by 0.012 eV (2%) on average, and by at most 0.035 eV (9%). On 27 in Al, Nb and Ta it differed by 0.029 eV (4%) on average, and most for Fe, whose moments differed too: by 0.12 eV (14%) in Ta, and by 0.23 eV in Nb, where our DFT code found no binding. In 58 tests of r²SCAN, PBEsol and RPBE on small cells, these settings gave forces within 0.5% of those at 600 eV with the default cores.", "binding_energy_eV": {"PBEsol": 0.71, "r²SCAN": 0.59, "RPBE": 0.67}, "agreement": "All find attraction. They span 0.12 eV, or 18% of their mean size.", "by_place": {"about": "PBEsol's binding at each unlike place that it relaxed, on the relaxations' mesh, plus the finer meshes' change of the best place's binding. So the other rows can be 0.1 eV off.", "columns": ["x from the core's middle (Å)", "y", "the clean site's volume (% over the crystal's)", "nearest atoms", "binding (eV)"], "rows": [[1.3, -0.9, -4.1, "9 Nb at 2.44–3.01 Å", 0.71], [14.1, 0.1, -0.1, "14 Nb at 2.75–3.26 Å", -0.02, "between the dislocations"], [1.6, 2.0, 10.0, "9 Nb at 2.56–3.15 Å", -0.53]]}, "structures_in_PBEsol": {"about": "Of the main states. Atoms are given in Å from the guest, with z along the line, and at the core y normal to {110}. The crystal's nearest neighbours are 2.83 Å apart. A Löwdin charge depends on its basis, and suits only a comparison of the two places.", "clean_core": {"atoms_unlike_the_crystal's_by_common_neighbour_analysis_in_2.83_ang_of_line": {"other": 4}}, "at_the_core": {"ang_from_the_core's_middle": 1.6, "side": "the extra half-plane's (compressed)", "clean_site's_Voronoi_volume_percent_over_the_crystal's": -4.1, "nearest_atoms": "9 Nb at 2.44–3.01 Å", "ang_off_its_site": 0.23, "host_atoms_that_moved_over_0.3_bonds": 0, "Lowdin_charge_e": 0.39, "moment_added_to_the_cell_muB": 0.0, "atoms": ["Co 0.00 0.00 0.00", "Nb -2.26 0.31 -0.85", "Nb 2.25 0.47 0.81", "Nb 1.29 -2.04 -0.97", "Nb -1.22 -2.13 0.96", "Nb -0.04 0.16 -2.74", "Nb -0.02 0.16 2.79", "Nb 0.19 2.59 -1.22", "Nb -2.35 0.27 1.86", "Nb 0.15 2.61 1.50", "Nb 2.34 0.47 -1.95", "Nb 1.32 -2.09 1.85", "Nb -1.27 -2.18 -1.85", "Nb -2.89 2.77 0.31", "Nb 3.81 -1.82 -0.11"]}, "in_the_perfect_crystal": {"nearest_atoms": "14 Nb at 2.76–3.25 Å", "ang_off_its_site": 0.0, "host_atoms_that_moved_over_0.3_bonds": 0, "Lowdin_charge_e": 0.38, "moment_added_to_the_cell_muB": 0.0, "atoms": ["Co 0.00 0.00 0.00", "Nb -1.30 -2.25 0.93", "Nb 1.30 2.25 -0.93", "Nb -2.60 0.00 -0.93", "Nb 2.60 0.00 0.92", "Nb -1.30 2.26 0.92", "Nb 1.30 -2.26 -0.93", "Nb 0.00 0.00 2.77", "Nb 0.00 0.00 -2.77", "Nb 1.32 2.29 1.87", "Nb -1.32 -2.29 -1.88", "Nb 1.32 -2.29 1.88", "Nb -2.64 0.00 1.88", "Nb -1.32 2.29 -1.88", "Nb 2.65 0.00 -1.88"]}}, "run_times": ["PBEsol relaxation of the host alone in the dipole's cell, with a search for lower electronic states, in our DFT code (414 atoms): 89 s on one H100.", "a search of a defect's sites and shapes, with the learned potential PET-OMat, 2 runs (216 to 414 atoms): 47 to 85 s each on 16 vCPUs (AMD EPYC 9755, Intel Xeon).", "PBEsol relaxation of the defect in the dipole's cell, with a search for lower electronic states, in our DFT code, 3 runs (414 atoms): 79 to 99 s each on one H100.", "PBEsol single point of the host alone in the dipole's cell, on a finer mesh, in our DFT code (414 atoms): 35 s on one H100.", "PBEsol single point of the defect in the dipole's cell, on a finer mesh, in our DFT code (414 atoms): 38 s on one H100.", "r²SCAN single point of the defect in the dipole's cell, with a search for lower electronic states, in our DFT code (414 atoms): 93 s on one H100.", "r²SCAN single point of the host alone in the dipole's cell, with a search for lower electronic states, in our DFT code (414 atoms): 125 s on one H100.", "RPBE single point of the defect in the dipole's cell, with a search for lower electronic states, in our DFT code (414 atoms): 75 s on one H100.", "RPBE single point of the host alone in the dipole's cell, with a search for lower electronic states, in our DFT code (414 atoms): 71 s on one H100.", "PBEsol relaxation of the host alone in the perfect supercell, with a search for lower electronic states, in our DFT code (216 atoms): 707 s on 16 vCPUs (AMD EPYC).", "PBEsol relaxation of the defect in the perfect supercell, with a search for lower electronic states, in our DFT code (216 atoms): 27 s on one H100.", "PBEsol single point of the host alone in the perfect supercell, on a finer mesh, in our DFT code (216 atoms): 22 s on one H200.", "PBEsol single point of the defect in the perfect supercell, on a finer mesh, in our DFT code (216 atoms): 22 s on one H100.", "r²SCAN single point of the defect in the perfect supercell, with a search for lower electronic states, in our DFT code (216 atoms): 26 s on one H100.", "r²SCAN single point of the host alone in the perfect supercell, with a search for lower electronic states, in our DFT code (216 atoms): 1,597 s on 16 vCPUs (AMD EPYC).", "RPBE single point of the defect in the perfect supercell, with a search for lower electronic states, in our DFT code (216 atoms): 34 s on one H100.", "RPBE single point of the host alone in the perfect supercell, with a search for lower electronic states, in our DFT code (216 atoms): 891 s on 16 vCPUs (AMD EPYC)."]}